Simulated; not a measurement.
{"series": "Core-level shifts of the host's atoms around a guest on a site of O next to Ge on a site of Al in α-Al₂O₃", "what_changes": "the guest and the charge, and with them at times the shape or the kind of site", "about": "These values are gathered from the members' own records, and the series may have further members that aren't given here. A pair of members is compared in the methods that have both. The methods disagree on it if two put it in opposite orders, each by more than any stated margin, and it's otherwise too close to tell if one is within that margin. Signs are counted likewise. A percentage is null where the mean size is within the margin. Agreement between methods doesn't show that they're right.", "quantities": [{"quantity": "the Al 2p shift of the defect's own Al, or else of the one whose bonds it changes most, or if our count of bonds finds none, of the one within 5.5 Å that has the largest initial-state shift, against its own site in the perfect crystal (or, if it's on none, the mean of the sites), in eV", "methods_and_checks": ["Each is a ΔSCF shift in VASP, with a whole core hole, on r²SCAN's structure in a cell of 190 sites, and is positive for a higher binding energy. A small v is a vacancy. This method missed its lab check: r²SCAN's shifts of hosts' atoms were a mean 56% off those measured for the same bonds at surfaces, at interfaces and in films, mostly too large at charged defects and too small at neutral ones, and its shifts of guests were 89% off. That of Si–H in silicon had the wrong sign, and no metal's line was checked. In our tests on a few gas molecules, the frozen core of this PAW file for Al put two Al 2p shifts a mean 0.15 eV (12%) off all-electron ΔSCF's in PySCF."], "members": [{"member": "C_O–Ge_Al(-1)", "note": "The Al is on or near a site of its own, 1.9 Å from the nearest part of the defect, and has 1 C at 1.86 Å and 5 O at 1.88 to 2.06 Å.", "r²SCAN": -1.68, "HSE06": -1.67, "PBEsol": -1.58}, {"member": "Cl_O–Ge_Al(-2)", "note": "The Al is on or near a site of its own, 2.5 Å from the nearest part of the defect, and has 4 O at 1.84 to 2.37 Å. With the hole the far atoms feel only part of the charge that they do of a hole in the perfect crystal (71% in r²SCAN, 68% in HSE06 and 65% in PBEsol). So some charge may have fallen towards that hole, or another final state may lie close by, and this shift is less sure.", "r²SCAN": -1.62, "HSE06": -1.53, "PBEsol": -1.58}, {"member": "Cl_O–Ge_Al(0)", "note": "The Al is on or near a site of its own, 2.1 Å from the nearest part of the defect, and has 5 O at 1.79 to 2.01 Å and 1 Cl at 2.13 Å.", "r²SCAN": 0.01, "HSE06": 0.01, "PBEsol": -0.01}, {"member": "F_O–Ge_Al(0)", "note": "The Al is on or near a site of its own, 1.9 Å from the nearest part of the defect, and has 5 O at 1.80 to 1.99 Å and 1 F at 1.91 Å.", "r²SCAN": 0.41, "HSE06": 0.42, "PBEsol": 0.4}], "agreement": {"margin": 0.1, "all methods": {"on_each_member's_sign": {"agree": 3, "disagree": 0, "too_close_to_tell": 1}, "on_each_pair's_order": {"agree": 5, "disagree": 0, "too_close_to_tell": 1}}, "HSE06 against r²SCAN": {"on_each_member's_sign": {"agree": 3, "disagree": 0, "too_close_to_tell": 1}, "on_each_pair's_order": {"agree": 5, "disagree": 0, "too_close_to_tell": 1}, "mean_difference": 0.0275, "mean_absolute_difference_as_percent_of_the_mean_size": 3.0, "mean_absolute_difference_in_changes_between_members_as_percent_of_their_mean_size": 3.4}, "PBEsol against r²SCAN": {"on_each_member's_sign": {"agree": 3, "disagree": 0, "too_close_to_tell": 1}, "on_each_pair's_order": {"agree": 5, "disagree": 0, "too_close_to_tell": 1}, "mean_difference": 0.0275, "mean_absolute_difference_as_percent_of_the_mean_size": 4.6, "mean_absolute_difference_in_changes_between_members_as_percent_of_their_mean_size": 5.2}}}]}